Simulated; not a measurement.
{"subject": "Diffusion of Ta along the (20-21)[1-210] symmetric tilt boundary of Ru (hcp)", "series": ["Solutes and the host's own atoms diffusing along the (20-21)[1-210] symmetric tilt boundary of Ru (hcp), in which the moving element changes", "Diffusion of Ta along grain boundaries of Ru (hcp), in which the boundary changes", "Diffusion of Ta along the (20-21)[1-210] symmetric tilt boundary of metals, in which the host changes"], "method": "Plane-wave PAW r²SCAN, at a cutoff of 450 eV, with no spin–orbit coupling, zero-point energy, tunnelling or entropy. The periodic cell has 132 sites and one defect, 8.1 Å from its images. Its size is fixed, as are the atoms at its second boundary, 12.5 Å away. The perfect crystal's cell has 96 sites, and meshes that are about as dense. A learned potential proposed the defect's forms and the hops between them, some of several atoms at once, within about 4.5 Å of the boundary. An optimiser of ours then relaxed on r²SCAN's forces the forms that might be lowest, and the forms and saddles of the lowest routes, aiming at 0.03 eV/Å, on 5 k-points and with a Gaussian smearing of 0.25 eV. Those runs had no spin. It passed by those of the host's hops that the potential, corrected by the case's DFT results, put about 0.3 eV or more under their route's top. Hops in which atoms pass from site to site in a ring round the cell were left out. Each relaxed hop was traced from end to end, in steps that move no atom by more than about 1 Å, so a short one may have no points but its ends and its top. No frequencies were calculated. Each energy is a single point on 33 k-points, with a search for lower electronic states, extrapolated from a smearing of 0.15 eV. There the program solves a few k-points and interpolates to the rest, and the search's trials take a coarser mesh. The other methods are such single points on r²SCAN's deciding structures, on 33 k-points, scaled to their own volume of Ru: PBEsol (360 eV, lengths × 0.9954) and RPBE (360 eV, lengths × 1.0116). Lengths, charges and moments are r²SCAN's. A route is a chain of hops that carries Ta on without end, at least partly along the named direction, and its migration barrier is its highest point over that defect's lowest form. A guest and its vacancy or extra atom travel together, within about half the cell's width, so routes on which they part are left out. Each activation energy counts from the lowest state in its own cell, so where the boundary binds the mover it can have a higher one than the crystal and still carry more. An activation energy adds the cost of forming that defect from the lowest state of Ta in the same cell, with the host's atoms taken from or given to the perfect crystal.", "known_errors": "In random cases without a gap, a second search, twice as hard and on another potential, changed the easiest direction's value by 0.03 eV on average (2% of the mean value), and by over 0.1 eV in 4 of 32, and the other direction's by 0.02 eV on average (1% of the mean value), and by over 0.1 eV in 3 of 32. In tests, mostly of metals' grain boundaries, a new search in a cell of about twice the area changed the easiest direction's value by 0.15 eV on average (8% of the mean value), and by over 0.1 eV in 7 of 12, and the other direction's by 0.13 eV on average (6% of the mean value), and by over 0.1 eV in 3 of 11. One ordered boundary or interface at 0 K isn't a real one, which is more disordered and has many routes.", "lab_check": "This sort missed its lab check, of activation energies in metals. Differences between guests in one metal were off by 0.41 eV, or 148% of their measured size. Differences between metals' self-diffusion were off by 0.50 eV, or 54% of their measured size. Most guests' measurements are of the triple product, which includes segregation, and were compared with the route's top over the guest in the perfect crystal. The median of three of our higher-energy boundaries stood for a polycrystal. Each was taken in its easiest direction, though a real polycrystal needs the harder ones too.", "clean_boundary": {"method": "r²SCAN", "crystal": "hcp", "disorientation_deg": 30.73, "energy_J_m2": 1.03, "excess_volume_A": 0.12, "work_of_separation_J_m2": 5.5, "roomiest_hole_radius_A": 2.03, "roomiest_hole_radius_in_the_bulk_A": 1.89, "repeat_in_coincidence_cells": 1, "found_by": "A search of 1,447 trials on interatomic potentials, ranked by the learned PET-MAD, varied the grains' slide, the boundary's number of atoms and its repeat, at the crystal's composition. r²SCAN relaxed the lowest candidates, and this is the lowest of those that ended soundly, or the simplest that ties with it."}, "in_the_perfect_crystal": [{"defect": "Ta on a site", "searched": {"PET-MAD": {"starts": 5, "forms": 1}, "r²SCAN": {"forms": 1}}, "forms": [{"form": "A", "Ta": {"neighbours_A": {"Ru": [2.68, 2.68, 2.68, 2.68, 2.68, 2.68, 2.74, 2.74, 2.74, 2.74, 2.74, 2.74]}, "next_atom_beyond_those_A": 3.78, "Voronoi_volume_A3": 14.0, "from_the_nearest_Ru_site_A": 0.0, "Bader_charge_e": 1.4}, "over_the_lowest_form_eV": {"r²SCAN": 0.0}}], "lowest_form_over_the_lowest_state_of_Ta_here_eV": {"r²SCAN": 0.0, "PBEsol": 0.0, "RPBE": 0.0}}, {"defect": "Ta in place of Ru, with one Ru vacancy", "searched": {"PET-MAD": {"starts": 40, "forms": 14, "paths": 50}, "r²SCAN": {"forms": 7, "paths": 3, "further_tops_looked_at": 2}}, "forms": [{"form": "A", "Ta": {"neighbours_A": {"Ru": [2.63, 2.63, 2.66, 2.66, 2.73, 2.74, 2.74, 2.75, 2.75, 2.79, 2.79]}, "next_atom_beyond_those_A": 3.68, "Voronoi_volume_A3": 15.4, "from_the_nearest_Ru_site_A": 0.13, "Bader_charge_e": 1.39}, "emptiest_Ru_site_before_it_was_emptied": {"neighbours_A": {"Ru": [2.64, 2.64, 2.64, 2.64, 2.64, 2.64, 2.7, 2.7, 2.7, 2.7, 2.7, 2.7]}, "next_atom_beyond_those_A": 3.78, "Voronoi_volume_A3": 13.5}, "nearest_atom_to_that_site_now_A": 2.51, "Ta_to_that_A": 2.51, "over_the_lowest_form_eV": {"r²SCAN": 0.0}}, {"form": "B", "Ta": {"neighbours_A": {"Ru": [2.67, 2.67, 2.68, 2.69, 2.69, 2.71, 2.71, 2.73, 2.73, 2.74, 2.75, 2.75]}, "next_atom_beyond_those_A": 3.75, "Voronoi_volume_A3": 14.1, "from_the_nearest_Ru_site_A": 0.03, "Bader_charge_e": 1.41}, "emptiest_Ru_site_before_it_was_emptied": {"neighbours_A": {"Ru": [2.64, 2.64, 2.64, 2.64, 2.64, 2.64, 2.7, 2.7, 2.7, 2.7, 2.7, 2.7]}, "next_atom_beyond_those_A": 3.78, "Voronoi_volume_A3": 13.5}, "nearest_atom_to_that_site_now_A": 2.56, "Ta_to_that_A": 5.02, "over_the_lowest_form_eV": {"r²SCAN": 0.03}}, {"form": "C", "Ta": {"neighbours_A": {"Ru": [2.64, 2.64, 2.67, 2.68, 2.68, 2.71, 2.72, 2.72, 2.77, 2.79, 2.86]}, "next_atom_beyond_those_A": 3.66, "Voronoi_volume_A3": 15.4, "from_the_nearest_Ru_site_A": 0.12, "Bader_charge_e": 1.38}, "emptiest_Ru_site_before_it_was_emptied": {"neighbours_A": {"Ru": [2.64, 2.64, 2.64, 2.64, 2.64, 2.64, 2.7, 2.7, 2.7, 2.7, 2.7, 2.7]}, "next_atom_beyond_those_A": 3.78, "Voronoi_volume_A3": 13.5}, "nearest_atom_to_that_site_now_A": 2.59, "Ta_to_that_A": 2.59, "over_the_lowest_form_eV": {"r²SCAN": 0.07}}, {"form": "D", "Ta": {"neighbours_A": {"Ru": [2.67, 2.67, 2.67, 2.67, 2.68, 2.68, 2.73, 2.73, 2.74, 2.74, 2.76, 2.76]}, "next_atom_beyond_those_A": 3.77, "Voronoi_volume_A3": 14.0, "from_the_nearest_Ru_site_A": 0.0, "Bader_charge_e": 1.42}, "emptiest_Ru_site_before_it_was_emptied": {"neighbours_A": {"Ru": [2.64, 2.64, 2.64, 2.64, 2.64, 2.64, 2.7, 2.7, 2.7, 2.7, 2.7, 2.7]}, "next_atom_beyond_those_A": 3.78, "Voronoi_volume_A3": 13.5}, "nearest_atom_to_that_site_now_A": 2.61, "Ta_to_that_A": 5.41, "over_the_lowest_form_eV": {"r²SCAN": 0.09}}, {"form": "E", "Ta": {"neighbours_A": {"Ru": [2.67, 2.67, 2.68, 2.68, 2.68, 2.68, 2.73, 2.73, 2.74, 2.74, 2.75, 2.75]}, "next_atom_beyond_those_A": 3.77, "Voronoi_volume_A3": 14.0, "from_the_nearest_Ru_site_A": 0.0, "Bader_charge_e": 1.4}, "emptiest_Ru_site_before_it_was_emptied": {"neighbours_A": {"Ru": [2.64, 2.64, 2.64, 2.64, 2.64, 2.64, 2.7, 2.7, 2.7, 2.7, 2.7, 2.7]}, "next_atom_beyond_those_A": 3.78, "Voronoi_volume_A3": 13.5}, "nearest_atom_to_that_site_now_A": 2.61, "Ta_to_that_A": 4.68, "over_the_lowest_form_eV": {"r²SCAN": 0.14}}], "lowest_form_over_the_lowest_state_of_Ta_here_eV": {"r²SCAN": 2.72, "PBEsol": 2.92, "RPBE": 2.57}, "main_hops": [{"hop": 1, "between_forms": ["C", "C"], "atoms_that_move_A": [["Ta", 2.47]], "Ta_at_the_top": {"neighbours_A": {"Ru": [2.44, 2.48, 2.48, 2.52, 2.89, 2.89, 2.89, 2.89]}, "next_atom_beyond_those_A": 3.5, "Voronoi_volume_A3": 17.3, "Bader_charge_e": 1.38}, "top_over_its_two_ends_eV": {"r²SCAN": [1.54, 1.54]}, "top_over_the_lowest_form_eV": {"r²SCAN": 1.62}}, {"hop": 2, "between_forms": ["one that isn't listed", "C"], "atoms_that_move_A": [["Ru", 2.66]], "Ru_at_the_top": {"neighbours_A": {"Ru": [2.4, 2.45, 2.45, 2.54, 2.8, 2.8, 2.86, 2.86]}, "next_atom_beyond_those_A": 3.42, "Voronoi_volume_A3": 16.8, "Bader_charge_e": 0.07}, "top_over_the_lowest_form_eV": {"r²SCAN": 2.32}}, {"hop": 3, "between_forms": ["E", "C"], "atoms_that_move_A": [["Ru", 2.64]], "Ru_at_the_top": {"neighbours_A": {"Ru": [2.39, 2.44, 2.44, 2.55, 2.81, 2.81, 2.82, 2.82]}, "next_atom_beyond_those_A": 3.47, "Voronoi_volume_A3": 16.8, "Bader_charge_e": 0.07}, "top_over_its_two_ends_eV": {"r²SCAN": [2.24, 2.3]}, "top_over_the_lowest_form_eV": {"r²SCAN": 2.37}}], "lowest_route_in_any_direction": {"hops_in_a_repeat": 6, "repeat_A": 2.7, "highest_hop": 3, "migration_barrier_eV": {"r²SCAN": 2.37, "PBEsol": 2.44, "RPBE": 2.18}}}, {"defect": "Ta as an interstitial, or on a site beside an interstitial Ru atom", "not_calculated": "The learned potential put this defect's forms, and any routes that it found, over 1 eV above another's."}], "at_the_boundary": [{"defect": "Ta on a site", "searched": {"PET-MAD": {"starts": 25, "forms": 9}, "r²SCAN": {"forms": 1}}, "forms": [{"form": "A", "Ta": {"height_A": 0.0, "neighbours_A": {"Ru": [2.69, 2.69, 2.72, 2.73, 2.73, 2.73, 2.78, 2.78, 2.82, 2.82, 2.82, 2.83]}, "next_atom_beyond_those_A": 3.82, "Voronoi_volume_A3": 15.1, "from_the_nearest_Ru_site_A": 0.03, "Bader_charge_e": 1.41}, "over_the_lowest_form_eV": {"r²SCAN": 0.0}}], "lowest_form_over_the_lowest_state_of_Ta_here_eV": {"r²SCAN": 0.0, "PBEsol": 0.0, "RPBE": 0.0}}, {"defect": "Ta in place of Ru, with one Ru vacancy", "searched": {"PET-MAD": {"starts": 198, "forms": 178, "paths": 345}, "r²SCAN": {"forms": 20, "paths": 11, "further_tops_looked_at": 13}}, "forms": [{"form": "A", "Ta": {"height_A": 0.02, "neighbours_A": {"Ru": [2.63, 2.8, 2.8, 2.82, 2.82, 2.96, 2.96, 2.97, 2.98, 3.27, 3.28, 3.3, 3.3]}, "next_atom_beyond_those_A": 3.63, "Voronoi_volume_A3": 18.4, "from_the_nearest_Ru_site_A": 1.16, "Bader_charge_e": 1.39}, "emptiest_Ru_site_before_it_was_emptied": {"height_A": 1.18, "neighbours_A": {"Ru": [2.35, 2.59, 2.59, 2.62, 2.62, 2.66, 2.66, 2.7, 2.7, 2.73]}, "next_atom_beyond_those_A": 3.58, "Voronoi_volume_A3": 13.9}, "nearest_atom_to_that_site_now_A": 1.2, "Ta_to_that_A": 1.2, "over_the_lowest_form_eV": {"r²SCAN": 0.0}}, {"form": "B", "Ta": {"height_A": 1.14, "neighbours_A": {"Ru": [2.41, 2.6, 2.64, 2.64, 2.66, 2.69, 2.73, 2.79, 2.9]}, "next_atom_beyond_those_A": 3.37, "Voronoi_volume_A3": 15.7, "from_the_nearest_Ru_site_A": 0.11, "Bader_charge_e": 1.35}, "emptiest_Ru_site_before_it_was_emptied": {"height_A": 1.18, "neighbours_A": {"Ru": [2.35, 2.59, 2.59, 2.62, 2.62, 2.66, 2.66, 2.7, 2.7, 2.73]}, "next_atom_beyond_those_A": 3.58, "Voronoi_volume_A3": 13.9}, "nearest_atom_to_that_site_now_A": 2.15, "Ta_to_that_A": 2.63, "over_the_lowest_form_eV": {"r²SCAN": 1.02}}, {"form": "C", "Ta": {"height_A": 0.07, "neighbours_A": {"Ru": [2.61, 2.64, 2.65, 2.67, 2.69, 2.7, 2.71, 2.72, 2.74, 2.76, 2.82]}, "next_atom_beyond_those_A": 3.62, "Voronoi_volume_A3": 15.1, "from_the_nearest_Ru_site_A": 0.1, "Bader_charge_e": 1.37}, "emptiest_Ru_site_before_it_was_emptied": {"height_A": 1.33, "neighbours_A": {"Ru": [2.62, 2.62, 2.63, 2.64, 2.65, 2.65, 2.66, 2.66, 2.66, 2.7, 2.7]}, "next_atom_beyond_those_A": 3.62, "Voronoi_volume_A3": 13.9}, "nearest_atom_to_that_site_now_A": 2.57, "Ta_to_that_A": 2.57, "over_the_lowest_form_eV": {"r²SCAN": 1.23}}, {"form": "D", "Ta": {"height_A": 1.2, "neighbours_A": {"Ru": [2.62, 2.65, 2.66, 2.7, 2.7, 2.71, 2.72, 2.72, 2.73, 2.79, 2.8]}, "next_atom_beyond_those_A": 3.41, "Voronoi_volume_A3": 14.7, "from_the_nearest_Ru_site_A": 0.16, "Bader_charge_e": 1.4}, "emptiest_Ru_site_before_it_was_emptied": {"height_A": 1.33, "neighbours_A": {"Ru": [2.62, 2.62, 2.63, 2.64, 2.65, 2.65, 2.66, 2.66, 2.66, 2.7, 2.7]}, "next_atom_beyond_those_A": 3.62, "Voronoi_volume_A3": 13.9}, "nearest_atom_to_that_site_now_A": 2.55, "Ta_to_that_A": 3.71, "over_the_lowest_form_eV": {"r²SCAN": 1.3}}, {"form": "E", "Ta": {"height_A": 1.12, "neighbours_A": {"Ru": [2.53, 2.64, 2.67, 2.68, 2.71, 2.75, 2.77, 2.8, 2.81, 2.88]}, "next_atom_beyond_those_A": 3.37, "Voronoi_volume_A3": 16.0, "from_the_nearest_Ru_site_A": 0.24, "Bader_charge_e": 1.39}, "emptiest_Ru_site_before_it_was_emptied": {"height_A": 0.0, "neighbours_A": {"Ru": [2.64, 2.64, 2.66, 2.66, 2.66, 2.66, 2.66, 2.66, 2.66, 2.66, 2.7, 2.7]}, "next_atom_beyond_those_A": 3.72, "Voronoi_volume_A3": 13.4}, "nearest_atom_to_that_site_now_A": 2.49, "Ta_to_that_A": 2.49, "over_the_lowest_form_eV": {"r²SCAN": 1.51}}], "lowest_form_over_the_lowest_state_of_Ta_here_eV": {"r²SCAN": 1.39, "PBEsol": 1.38, "RPBE": 1.29}, "main_hops": [{"hop": 1, "between_forms": ["A", "B"], "atoms_that_move_A": [["Ru", 2.73], ["Ru", 2.15], ["Ta", 1.12]], "Ta_at_the_top": {"height_A": 1.09, "neighbours_A": {"Ru": [2.4, 2.59, 2.6, 2.67, 2.69, 2.69, 2.7, 2.76, 2.8, 2.85]}, "next_atom_beyond_those_A": 3.34, "Voronoi_volume_A3": 14.8, "Bader_charge_e": 1.37}, "top_over_its_two_ends_eV": {"r²SCAN": [2.01, 0.99]}, "top_over_the_lowest_form_eV": {"r²SCAN": 2.01}}, {"hop": 2, "between_forms": ["E", "C"], "atoms_that_move_A": [["Ta", 2.4]], "Ta_at_the_top": {"height_A": 0.68, "neighbours_A": {"Ru": [2.43, 2.46, 2.49, 2.62, 2.84, 2.91, 2.94]}, "next_atom_beyond_those_A": 3.17, "Voronoi_volume_A3": 17.5, "Bader_charge_e": 1.34}, "top_over_its_two_ends_eV": {"r²SCAN": [1.16, 1.44]}, "top_over_the_lowest_form_eV": {"r²SCAN": 2.67}}, {"hop": 3, "between_forms": ["one that isn't listed", "one that isn't listed"], "atoms_that_move_A": [["Ru", 2.53]], "Ru_at_the_top": {"height_A": 0.7, "neighbours_A": {"Ru": [2.37, 2.4, 2.49, 2.63, 2.78, 2.85, 2.94, 3.01]}, "next_atom_beyond_those_A": 3.37, "Voronoi_volume_A3": 17.1, "Bader_charge_e": 0.05}, "top_over_the_lowest_form_eV": {"r²SCAN": 3.13}}, {"hop": 4, "between_forms": ["E", "D"], "atoms_that_move_A": [["Ru", 2.51]], "Ru_at_the_top": {"height_A": 0.69, "neighbours_A": {"Ru": [2.39, 2.42, 2.45, 2.62, 2.86, 2.87], "Ta": [2.8]}, "next_atom_beyond_those_A": 3.08, "Voronoi_volume_A3": 17.0, "Bader_charge_e": -0.04}, "top_over_its_two_ends_eV": {"r²SCAN": [1.68, 1.89]}, "top_over_the_lowest_form_eV": {"r²SCAN": 3.2}}], "lowest_route_along_[1-210]": {"hops_in_a_repeat": 3, "repeat_A": {"[1-210]": 2.7, "[10-1-4]": 0.0}, "highest_hop": 1, "migration_barrier_eV": {"r²SCAN": 2.01, "PBEsol": 2.2, "RPBE": 1.9}}, "lowest_route_along_[10-1-4]": {"hops_in_a_repeat": 17, "repeat_A": {"[1-210]": 1.35, "[10-1-4]": 8.84}, "highest_hop": 4, "migration_barrier_eV": {"r²SCAN": 3.2, "PBEsol": 3.48, "RPBE": 2.99}}}, {"defect": "Ta as an interstitial, or on a site beside an interstitial Ru atom", "not_calculated": "The learned potential put this defect's forms, and any routes that it found, over 1 eV above another's."}], "result": {"in the perfect crystal": {"carried_in_r²SCAN_by": "Ta in place of Ru, with one Ru vacancy", "activation_energy_eV": {"r²SCAN": 5.1, "PBEsol": 5.36, "RPBE": 4.74}}, "along [1-210]": {"carried_in_r²SCAN_by": "Ta in place of Ru, with one Ru vacancy", "activation_energy_eV": {"r²SCAN": 3.4, "PBEsol": 3.57, "RPBE": 3.18}}, "along [10-1-4]": {"carried_in_r²SCAN_by": "Ta in place of Ru, with one Ru vacancy", "activation_energy_eV": {"r²SCAN": 4.59, "PBEsol": 4.85, "RPBE": 4.27}}, "segregation_energy_eV_negative_if_bound": {"r²SCAN": -0.53, "PBEsol": -0.57, "RPBE": -0.51}, "easiest_top_over_the_lowest_state_in_the_perfect_crystal_eV": {"r²SCAN": 2.87, "PBEsol": 3.0, "RPBE": 2.67}, "easiest_direction_less_the_perfect_crystal_eV": {"r²SCAN": -1.69, "PBEsol": -1.79, "RPBE": -1.56}, "agreement": "The methods agree on the sign. In r²SCAN, PBEsol and RPBE the activation energy is lower along the boundary. They span 0.23 eV, or 13% of the largest.", "with_the_segregation_energy_counted": {"about": "That difference plus the segregation energy is the change in the activation energy of the flux of Ta, while it's dilute and in equilibrium with the perfect crystal. A strongly bound one soon fills its sites, and then gains less.", "easiest_direction_less_the_perfect_crystal_eV": {"r²SCAN": -2.23, "PBEsol": -2.36, "RPBE": -2.07}, "agreement": "The methods agree on the sign. In r²SCAN, PBEsol and RPBE that flux has a lower activation energy along the boundary. They span 0.29 eV, or 12% of the largest."}, "log10_rates": {"about": "The common logarithm of (kT/h) exp(−E/kT), per second, with that activation energy as E. The prefactor is assumed, and entropies and correlation are left out, so it may be off by a few powers of ten.", "at_100_C": {"easiest direction": {"r²SCAN": -33.0, "PBEsol": -35.3, "RPBE": -30.1, "spread": 5.2}, "perfect crystal": {"r²SCAN": -56.0, "PBEsol": -59.5, "RPBE": -51.1, "spread": 8.4}}, "at_400_C": {"easiest direction": {"r²SCAN": -12.3, "PBEsol": -13.6, "RPBE": -10.7, "spread": 2.9}, "perfect crystal": {"r²SCAN": -25.0, "PBEsol": -27.0, "RPBE": -22.3, "spread": 4.7}}}}, "structures": {"of": "Ta in place of Ru, with one Ru vacancy, at the boundary, relaxed in r²SCAN", "cell_A": [[8.1123, 0.0, 0.0], [-4.0562, 8.8405, 0.0], [0.0, 0.0, 25.0707]], "boundary_at_z_A": 12.54, "symbols": "Ru Ru Ru Ru Ru Ru Ru Ru Ru Ru Ru Ru Ru Ru Ru Ru Ru Ru Ru Ru Ru Ru Ru Ru Ru Ru Ru Ru Ru Ru Ru Ru Ru Ru Ru Ru Ru Ru Ru Ru Ru Ru Ru Ru Ru Ru Ru Ru Ru Ru Ru Ru Ru Ru Ru Ru Ru Ru Ru Ru Ru Ru Ru Ru Ru Ru Ru Ru Ru Ru Ru Ru Ru Ru Ru Ru Ru Ru Ru Ru Ru Ru Ru Ru Ru Ru Ru Ru Ru Ru Ru Ru Ru Ru Ru Ru Ru Ru Ru Ru Ru Ru Ru Ru Ru Ru Ru Ru Ru Ru Ru Ru Ru Ru Ru Ru Ru Ru Ru Ru Ru Ru Ru Ru Ru Ru Ru Ru Ru Ru Ta", "lowest_form_A": [[1.35, 8.22, 0.0], [1.35, 1.65, 0.0], [1.35, 4.11, 1.18], [0.0, 6.35, 1.33], [0.0, 6.35, 23.74], [1.35, 4.11, 23.9], [4.06, 8.22, 0.0], [4.06, 1.65, 0.0], [4.06, 4.11, 1.18], [2.7, 6.35, 1.33], [2.7, 6.35, 23.74], [4.06, 4.11, 23.9], [6.76, 8.22, 0.0], [6.76, 1.65, 0.0], [6.76, 4.11, 1.18], [5.41, 6.35, 1.33], [5.41, 6.35, 23.74], [6.76, 4.11, 23.9], [1.35, 0.0, 2.21], [0.0, 2.25, 2.37], [-0.0, 4.71, 3.4], [1.35, 6.99, 3.53], [-0.0, 0.61, 4.49], [1.36, 2.86, 4.68], [1.35, 5.35, 5.63], [0.0, 7.61, 5.82], [1.35, 1.22, 6.74], [0.0, 3.48, 6.93], [-0.0, 5.96, 7.9], [1.35, 8.22, 8.09], [-0.0, 1.86, 9.03], [1.34, 4.13, 9.18], [1.31, 6.57, 10.25], [-0.0, 8.84, 10.36], [1.32, 2.51, 11.23], [-0.0, 0.61, 12.54], [-0.0, 7.24, 12.54], [1.32, 2.51, 13.84], [-0.0, 8.83, 14.71], [1.32, 6.57, 14.83], [1.34, 4.13, 15.9], [-0.0, 1.86, 16.04], [1.35, 8.22, 16.98], [-0.0, 5.97, 17.17], [0.0, 3.48, 18.14], [1.35, 1.22, 18.32], [0.0, 7.61, 19.25], [1.35, 5.35, 19.44], [1.36, 2.86, 20.4], [-0.0, 0.61, 20.58], [1.35, 6.99, 21.54], [-0.0, 4.71, 21.67], [-0.0, 2.25, 22.7], [1.35, 0.0, 22.86], [4.05, 0.0, 2.21], [2.7, 2.25, 2.38], [2.7, 4.71, 3.4], [4.06, 6.99, 3.53], [2.7, 0.61, 4.5], [4.06, 2.86, 4.68], [4.05, 5.35, 5.64], [2.7, 7.61, 5.82], [4.05, 1.22, 6.76], [2.69, 3.5, 6.95], [2.7, 5.98, 7.89], [4.06, 8.22, 8.07], [2.7, 1.85, 9.03], [4.06, 4.12, 9.15], [4.05, 6.6, 10.16], [2.7, 8.82, 10.34], [4.05, 2.49, 11.2], [2.72, 4.73, 11.36], [2.68, 0.67, 12.54], [2.69, 7.2, 12.53], [2.72, 4.73, 13.71], [4.05, 2.49, 13.87], [2.7, 8.82, 14.73], [4.05, 6.6, 14.91], [4.06, 4.12, 15.92], [2.7, 1.85, 16.04], [4.06, 8.22, 17.0], [2.7, 5.98, 17.18], [2.69, 3.5, 18.12], [4.05, 1.22, 18.32], [2.7, 7.61, 19.25], [4.05, 5.35, 19.43], [4.06, 2.86, 20.4], [2.7, 0.61, 20.58], [4.06, 6.99, 21.54], [2.7, 4.71, 21.67], [2.7, 2.25, 22.69], [4.05, 0.0, 22.86], [6.76, 0.0, 2.21], [5.41, 2.25, 2.38], [5.41, 4.71, 3.4], [6.76, 6.99, 3.53], [5.4, 0.61, 4.5], [6.76, 2.86, 4.68], [6.76, 5.35, 5.63], [5.41, 7.61, 5.82], [6.76, 1.22, 6.75], [5.42, 3.5, 6.95], [5.41, 5.98, 7.89], [6.76, 8.21, 8.09], [5.4, 1.85, 9.03], [6.77, 4.13, 9.18], [6.79, 6.57, 10.24], [5.41, 8.82, 10.34], [6.78, 2.5, 11.23], [5.39, 4.73, 11.36], [5.43, 0.67, 12.54], [5.41, 7.2, 12.54], [5.39, 4.73, 13.71], [6.78, 2.51, 13.84], [5.41, 8.82, 14.73], [6.79, 6.57, 14.83], [6.77, 4.13, 15.89], [5.41, 1.85, 16.04], [6.76, 8.22, 16.98], [5.41, 5.98, 17.18], [5.42, 3.5, 18.12], [6.76, 1.22, 18.32], [5.41, 7.61, 19.25], [6.76, 5.35, 19.44], [6.76, 2.86, 20.4], [5.41, 0.61, 20.58], [6.76, 6.99, 21.54], [5.41, 4.71, 21.67], [5.41, 2.25, 22.69], [6.76, 0.0, 22.86], [0.0, 4.61, 12.52]], "top_of_the_easiest_route_A": [[1.35, 8.22, 0.0], [1.35, 1.65, 0.0], [1.35, 4.11, 1.18], [0.0, 6.35, 1.33], [0.0, 6.35, 23.74], [1.35, 4.11, 23.9], [4.06, 8.22, 0.0], [4.06, 1.65, 0.0], [4.06, 4.11, 1.18], [2.7, 6.35, 1.33], [2.7, 6.35, 23.74], [4.06, 4.11, 23.9], [6.76, 8.22, 0.0], [6.76, 1.65, 0.0], [6.76, 4.11, 1.18], [5.41, 6.35, 1.33], [5.41, 6.35, 23.74], [6.76, 4.11, 23.9], [1.34, -0.01, 2.21], [-0.01, 2.24, 2.37], [-0.01, 4.7, 3.39], [1.34, 6.98, 3.52], [-0.02, 0.6, 4.49], [1.34, 2.84, 4.66], [1.33, 5.33, 5.63], [-0.02, 7.58, 5.81], [1.32, 1.2, 6.73], [-0.02, 3.46, 6.94], [-0.03, 5.94, 7.9], [1.32, 8.19, 8.07], [-0.04, 1.82, 9.02], [1.32, 4.09, 9.19], [1.32, 6.53, 10.22], [-0.02, 8.76, 10.34], [1.32, 2.42, 11.2], [0.02, 0.62, 12.54], [0.01, 7.24, 12.53], [1.42, 2.44, 13.85], [0.02, 8.88, 14.74], [1.42, 6.73, 15.0], [1.41, 4.14, 15.95], [0.04, 1.88, 16.03], [1.38, 8.3, 17.05], [0.03, 6.0, 17.19], [0.04, 3.52, 18.12], [1.38, 1.25, 18.33], [0.02, 7.63, 19.26], [1.37, 5.37, 19.45], [1.37, 2.88, 20.4], [0.02, 0.63, 20.58], [1.36, 7.01, 21.55], [0.01, 4.72, 21.67], [0.01, 2.26, 22.7], [1.36, 0.01, 22.87], [4.05, -0.0, 2.21], [2.7, 2.24, 2.37], [2.69, 4.7, 3.39], [4.04, 6.98, 3.52], [2.69, 0.59, 4.49], [4.04, 2.85, 4.67], [4.03, 5.33, 5.62], [2.68, 7.59, 5.81], [4.03, 1.19, 6.74], [2.67, 3.46, 6.92], [2.67, 5.94, 7.9], [4.03, 8.19, 8.07], [2.67, 1.81, 9.02], [4.0, 4.08, 9.16], [3.98, 6.53, 10.22], [2.67, 8.78, 10.35], [4.01, 2.44, 11.19], [2.68, 4.63, 11.62], [2.69, 0.61, 12.54], [2.66, 7.14, 12.58], [0.91, 4.86, 13.58], [4.04, 2.53, 13.83], [2.74, 8.9, 14.73], [4.05, 6.6, 14.87], [4.07, 4.16, 15.9], [2.74, 1.87, 16.06], [4.08, 8.24, 17.0], [2.74, 6.01, 17.2], [2.73, 3.51, 18.15], [4.08, 1.26, 18.33], [2.73, 7.63, 19.27], [4.08, 5.37, 19.45], [4.08, 2.88, 20.4], [2.72, 0.63, 20.58], [4.07, 7.01, 21.55], [2.72, 4.72, 21.68], [2.71, 2.26, 22.69], [4.06, 0.01, 22.87], [6.75, -0.0, 2.21], [5.4, 2.24, 2.37], [5.39, 4.7, 3.39], [6.75, 6.98, 3.53], [5.39, 0.59, 4.49], [6.74, 2.85, 4.66], [6.73, 5.33, 5.63], [5.38, 7.59, 5.81], [6.73, 1.2, 6.74], [5.37, 3.46, 6.92], [5.37, 5.95, 7.89], [6.73, 8.19, 8.06], [5.36, 1.8, 9.0], [6.71, 4.08, 9.14], [6.7, 6.56, 10.18], [5.37, 8.78, 10.33], [6.7, 2.4, 11.18], [5.28, 4.68, 11.38], [5.39, 0.66, 12.55], [5.4, 7.18, 12.55], [5.37, 4.75, 13.72], [6.85, 2.57, 13.81], [5.43, 8.79, 14.75], [6.84, 6.57, 14.84], [6.82, 4.16, 15.87], [5.45, 1.9, 16.02], [6.79, 8.22, 16.99], [5.44, 6.0, 17.18], [5.44, 3.52, 18.1], [6.8, 1.26, 18.33], [5.43, 7.63, 19.26], [6.78, 5.36, 19.44], [6.78, 2.88, 20.4], [5.43, 0.63, 20.58], [6.77, 7.0, 21.55], [5.42, 4.72, 21.68], [5.42, 2.26, 22.69], [6.76, 0.01, 22.86], [-0.16, 4.66, 11.45]]}, "run_times": ["search for forms and paths on the learned potential PET-MAD, 19 runs (95 to 132 atoms): 1 to 4,770 s each on 8 vCPUs (AMD EPYC, Intel Xeon).", "search for forms and paths on the learned potential PET-MAD, 2 runs (131 to 133 atoms): 1,443 to 9,140 s each on 16 vCPUs (AMD EPYC).", "force constants on the learned potential PET-MAD, from which DFT's optimiser starts, 10 runs (131 to 132 atoms): 34 to 174 s each on 8 vCPUs (AMD EPYC, Intel Xeon).", "r²SCAN relaxations of forms, paths and saddles in the DFT code, 14 runs (131 to 132 atoms): 11 to 97 s each on one H100.", "r²SCAN single point, with a search for lower electronic states, in the DFT code, 10 runs (131 to 132 atoms): 45 to 59 s each on one H100.", "PBEsol stresses of the perfect crystal, for its lattice, in the DFT code (2 atoms): 13 s on 16 vCPUs (AMD EPYC).", "PBEsol single point, with a search for lower electronic states, in the DFT code, 4 runs (131 to 132 atoms): 21 to 29 s each on one H100.", "RPBE stresses of the perfect crystal, for its lattice, in the DFT code (2 atoms): 13 s on 16 vCPUs (AMD EPYC).", "RPBE single point, with a search for lower electronic states, in the DFT code, 4 runs (131 to 132 atoms): 22 to 25 s each on one H100.", "r²SCAN single point, with a search for lower electronic states, in the DFT code (132 atoms): 42 s on one H200.", "PBEsol single point, with a search for lower electronic states, in the DFT code (132 atoms): 19 s on one H200.", "RPBE single point, with a search for lower electronic states, in the DFT code (132 atoms): 22 s on one H200.", "r²SCAN relaxations of forms, paths and saddles in the DFT code, 8 runs (95 to 96 atoms): 179 to 795 s each on 8 vCPUs (AMD EPYC).", "r²SCAN single point, with a search for lower electronic states, in the DFT code, 10 runs (95 to 96 atoms): 510 to 956 s each on 8 vCPUs (AMD EPYC).", "PBEsol single point, with a search for lower electronic states, in the DFT code, 6 runs (95 to 96 atoms): 238 to 332 s each on 8 vCPUs (AMD EPYC).", "RPBE single point, with a search for lower electronic states, in the DFT code, 6 runs (95 to 96 atoms): 251 to 318 s each on 8 vCPUs (AMD EPYC)."]}